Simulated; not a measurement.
{"title": "Ordered monolayers of R–PO(OH)₂ (R = 1H,1H,2H,2H-perfluorodecyl) on bare monoclinic ZrO₂(001)", "method": "Plane-wave PAW DFT in VASP 6.6.1, at 0 K with no vibrations. rev-vdW-DF2 relaxed the structures, and r²SCAN+rVV10, optB88-vdW and BEEF-vdW are single points on those. The three vdW-DFs use VASP's recommended PAW datasets at 500 eV, and r²SCAN+rVV10 harder ones at 600 eV. The single points have real-space projectors, a dipole correction and on a metal a finer mesh of k-points than the relaxations. Smearing is Gaussian, of 0.15 eV on a metal and otherwise 0.03, and energies are extrapolated to none. At each density, rigid molecules with extended chains were packed from random starts, the learned potential PET-MAD-S with D3 relaxed and varied the best of those, and DFT relaxed the lowest few. The free molecule is the lowest of up to four conformers, with its chain extended. A second search on the potential began from the lowest arrangements of the heads and their protons that it had found with ethyl tails.", "known_errors": "This kind of calculation missed our marks against measured monolayers, each of which was compared at its measured density, or else at the one with the lowest energy per molecule. For 33 layers the change of work function was off by 0.5 to 0.6 eV (69 to 87%, by the functional), mostly too negative, which is about as poor as guessing one value. Only 8 of those were measured from a clean face, and there rev-vdW-DF2 was off by 0.4 eV (56%). The tilts of 22 were off by 23° (109%), mostly too large. The thicknesses of 13 were off by 18%, and the densities of 18 by 19%, both mostly too small. The energies are unchecked. A second, harder search of 55 random layers found a packing over 0.1 eV lower for 3 of them, by up to 0.3 eV (16%). It moved their changes of work function, which depend strongly on the packing, by about 0.14 eV (12%) on average, and by up to 1.6 eV. Finer k-points moved 16 layers' energies by at most 0.02 eV (0.3% on average). The layer is a perfect crystal with at most three molecules in its cell, on a flat face. So small a cell can space the heads unevenly, which overstates a layer's crowding. A real layer has disordered chains, domains and pinholes, and may rebuild the face, as thiolates do on Cu, Ag and Au by binding adatoms. The search started from the stated form of the head, with acidic protons free to move, so another form may be lower. No barrier to forming the layer, or to its falling apart, was calculated. The energies leave out the entropy that a gas loses on binding, and any solvent, so they don't by themselves say which density forms. ", "face": {"name": "bare monoclinic ZrO₂(001)", "made": "The slab was cut from the bulk crystal, with 4 trilayers, of which the lowest is held. Its back is bare and relaxed. It keeps the lattice constants of r²SCAN+rVV10, and was relaxed again in each layer's own cell.", "reference": "In some cells the clean face takes another form, which in rev-vdW-DF2 lowers its energy by 0.14 eV per nm², and changes its work function by +0.34 eV. The energies and changes of work function all count from that form, whose gain per area and vacuum level are from runs in one such cell."}, "molecule": {"formula": "C₁₀H₆F₁₇O₃P", "smiles": "OP(=O)(O)CCC(F)(F)C(F)(F)C(F)(F)C(F)(F)C(F)(F)C(F)(F)C(F)(F)C(F)(F)F", "R": "1H,1H,2H,2H-perfluorodecyl"}, "equation": "R–PO(OH)₂ → RPO₃H* + H*", "notation": "* marks what is on the face, and a negative energy is downhill from the clean face and the gas. The H* is on one of the face's anions. A tilt is from the face's normal, and the thickness runs from the clean face's highest atom to each molecule's highest, both other than H, and is averaged over the cell's molecules. The change of work function is that of the vacuum level over the face, against that under the slab. It leaves out band bending.", "layers": [{"molecules_per_nm²": 3.73, "area_per_molecule_Å²": 26.8, "molecules_in_the_cell": 1, "k_points": "3×3", "energy_of_the_equation_per_molecule_eV": {"rev-vdW-DF2": -3.91, "r²SCAN+rVV10": -4.4, "optB88-vdW": -4.6, "BEEF-vdW": -3.39}, "energy_per_area_in_rev-vdW-DF2_eV_per_nm²": -14.6, "change_of_work_function_eV": {"rev-vdW-DF2": 0.09, "r²SCAN+rVV10": 0.08, "optB88-vdW": 0.09, "BEEF-vdW": 0.15}, "tilt_of_each_tail_degrees": [23], "thickness_Å": 14.6, "gauche_bonds_within_the_cell's_tails": 0, "each_molecule's_bonds_to_the_face_Å": ["O–Zr 2.23, O–Zr 2.26, O–Zr 2.50"], "packings_relaxed_with_the_potential": 240, "DFT's_other_packings_above_it_eV_per_molecule": [0.0, 0.07, 0.29]}, {"molecules_per_nm²": 2.48, "area_per_molecule_Å²": 40.2, "molecules_in_the_cell": 2, "k_points": "2×3", "energy_of_the_equation_per_molecule_eV": {"rev-vdW-DF2": -4.21, "r²SCAN+rVV10": -4.78, "optB88-vdW": -4.82, "BEEF-vdW": -3.55}, "energy_per_area_in_rev-vdW-DF2_eV_per_nm²": -10.5, "change_of_work_function_eV": {"rev-vdW-DF2": -0.67, "r²SCAN+rVV10": -0.68, "optB88-vdW": -0.67, "BEEF-vdW": -0.58}, "tilt_of_each_tail_degrees": [52, 50], "thickness_Å": 11.0, "gauche_bonds_within_the_cell's_tails": 0, "each_molecule's_bonds_to_the_face_Å": ["O–Zr 2.16, O–Zr 2.20, O–Zr 2.33, O–Zr 2.35", "O–Zr 2.24, O–Zr 2.27, O–Zr 2.30, O–Zr 2.32"], "packings_relaxed_with_the_potential": 455, "DFT's_other_packings_above_it_eV_per_molecule": [0.1], "notes_on_the_results": {"doubts": ["Protons moved as it relaxed. In each cell the molecules have given 4 to the face, where by the equation they give 2. The values are of the relaxed structure.", "One of the face's O has moved by 2.8 Å under the layer, and the values include that change of the face."]}}, {"molecules_per_nm²": 1.86, "area_per_molecule_Å²": 53.7, "molecules_in_the_cell": 1, "k_points": "3×2", "energy_of_the_equation_per_molecule_eV": {"rev-vdW-DF2": -4.6, "r²SCAN+rVV10": -5.19, "optB88-vdW": -5.18, "BEEF-vdW": -3.91}, "energy_per_area_in_rev-vdW-DF2_eV_per_nm²": -8.6, "change_of_work_function_eV": {"rev-vdW-DF2": -0.6, "r²SCAN+rVV10": -0.59, "optB88-vdW": -0.59, "BEEF-vdW": -0.53}, "tilt_of_each_tail_degrees": [63], "thickness_Å": 8.7, "gauche_bonds_within_the_cell's_tails": 0, "each_molecule's_bonds_to_the_face_Å": ["O–Zr 2.18, O–Zr 2.23, O–Zr 2.24, O–Zr 2.33"], "packings_relaxed_with_the_potential": 238, "DFT's_other_packings_above_it_eV_per_molecule": [0.04], "notes_on_the_results": {"doubts": ["Protons moved as it relaxed. In each cell the molecules have given 2 to the face, where by the equation they give 1. The values are of the relaxed structure.", "One of the face's O has moved by 1.8 Å under the layer, and the values include that change of the face."]}}], "between_the_densities": {"molecules_per_nm²_with_the_lowest_energy_per_molecule": {"rev-vdW-DF2": 1.86, "r²SCAN+rVV10": 1.86, "optB88-vdW": 1.86, "BEEF-vdW": 1.86}, "one_density_is_within_0.05_eV_of_the_lowest_in_every_method": true, "energy_of_each_added_molecule_eV": {"from 1.86 to 2.48 per nm²": {"rev-vdW-DF2": -3.1, "r²SCAN+rVV10": -3.5, "optB88-vdW": -3.7, "BEEF-vdW": -2.5}, "from 2.48 to 3.73 per nm²": {"rev-vdW-DF2": -3.3, "r²SCAN+rVV10": -3.6, "optB88-vdW": -4.2, "BEEF-vdW": -3.1}}, "note": "An added molecule's energy is a small difference between two layers, which magnifies their errors several times."}, "structure_of_one_layer": {"molecules_per_nm²": 3.73, "cell_Å": [[5.128, 0.0, 0.0], [0.0, 5.232, 0.0], [0.0, 0.0, 48.0]], "atoms_Å": ["O 4.07 3.73 1.00 held", "O 1.31 1.07 1.24 held", "Zr 2.83 5.00 1.90 held", "Zr 0.12 2.43 2.08 held", "O 1.55 3.73 2.69 held", "O 3.70 1.30 2.99 held", "O 3.97 3.98 3.60", "O 0.93 1.58 3.99", "Zr 2.51 2.83 4.51", "Zr 4.82 0.22 4.83", "O 1.25 4.18 5.35", "O 3.25 1.31 5.77", "O 3.64 3.88 6.22", "O 0.50 1.01 6.69", "Zr 2.11 5.00 7.18", "Zr 4.38 2.39 7.51", "O 0.86 3.62 8.03", "O 2.84 1.32 8.44", "O 3.24 3.97 8.88", "O 0.08 1.55 9.36", "Zr 1.70 2.76 9.84", "Zr 4.06 0.14 10.22", "O 0.54 4.20 10.74", "O 2.24 0.96 10.96", "O 3.11 3.43 11.47", "P 3.87 2.60 12.55", "O 4.60 1.37 12.00", "O 4.93 3.58 13.23", "C 2.77 2.14 13.89", "C 3.52 1.36 14.98", "C 2.55 0.90 16.06", "F 1.65 -0.02 15.53", "F 1.80 1.96 16.52", "C 3.28 0.23 17.27", "F 3.86 -0.92 16.79", "F 4.28 1.09 17.65", "C 2.41 -0.11 18.52", "F 1.42 -0.97 18.14", "F 1.84 1.05 18.97", "C 3.21 -0.75 19.71", "F 3.77 -1.92 19.27", "F 4.21 0.11 20.07", "C 2.35 -1.06 20.99", "F 1.78 0.10 21.42", "F 1.36 -1.94 20.65", "C 3.17 -1.68 22.19", "F 4.16 -0.80 22.54", "F 3.74 -2.85 21.77", "C 2.32 -1.98 23.47", "F 1.74 -0.83 23.91", "F 1.35 -2.89 23.17", "C 3.14 -2.57 24.67", "F 3.75 -3.73 24.33", "F 4.07 -1.70 25.11", "F 2.27 -2.82 25.68", "H 0.34 3.98 12.48", "H 1.97 1.54 13.44", "H 2.32 3.06 14.30", "H 4.29 1.99 15.46", "H 4.02 0.47 14.57", "H 1.54 0.23 10.99"]}, "run_times": ["rev-vdW-DF2 relaxation of a molecule in VASP, with the learned potential PET-MAD-S choosing the steps, 3 runs (37 atoms): 749 to 2,086 s each on 32 vCPUs (AMD EPYC).", "single points of a molecule in VASP, in rev-vdW-DF2, optB88-vdW, BEEF-vdW (37 atoms): 1,159 s on 32 vCPUs (AMD EPYC).", "single points of a molecule in VASP, in r²SCAN+rVV10 (37 atoms): 684 s on 32 vCPUs (AMD EPYC).", "search over packings with the learned potential PET-MAD-S and D3, 22 runs (37 to 85 atoms): 141 to 976 s each on 16 vCPUs (AMD EPYC, Intel Xeon).", "rev-vdW-DF2 relaxation in VASP, with the learned potential PET-MAD-S choosing the steps, 10 runs (61 to 146 atoms): 341 to 6,936 s each on 32 vCPUs (AMD EPYC, Intel Xeon).", "rev-vdW-DF2 relaxation in VASP, with the learned potential PET-MAD-S choosing the steps, 5 runs (24 to 48 atoms): 401 to 2,763 s each on 16 vCPUs (AMD EPYC, Intel Xeon).", "single points in VASP, in rev-vdW-DF2, optB88-vdW, BEEF-vdW, 4 runs (61 to 146 atoms): 462 to 2,211 s each on 32 vCPUs (AMD EPYC).", "single points in VASP, in r²SCAN+rVV10, 6 runs (24 to 146 atoms): 291 to 2,407 s each on 32 vCPUs (AMD EPYC, Intel Xeon).", "single points in VASP, in rev-vdW-DF2, with spin, 3 runs (61 to 146 atoms): 342 to 1,741 s each on 32 vCPUs (AMD EPYC, Intel Xeon).", "single points in VASP, in rev-vdW-DF2, optB88-vdW, BEEF-vdW, 2 runs (24 to 48 atoms): 414 to 1,027 s each on 16 vCPUs (AMD EPYC).", "search over packings with the learned potential PET-MAD-S and D3, 11 runs (98 to 146 atoms): 797 to 1,404 s each on 32 vCPUs (AMD EPYC, Intel Xeon)."]}